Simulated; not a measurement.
{"property": "binding of a point defect to a dislocation", "host": "Al", "host_structure": "fcc", "dislocation": "1/2⟨110⟩ 60° dislocation", "burgers_vector": "1/2⟨110⟩, 2.84 Å long", "line": "⟨110⟩", "glide_plane": "{111}", "defect": "interstitial S", "series": ["Interstitials at the 1/2⟨110⟩ 60° dislocation in Al, by defect", "Interstitial S at the dislocations of Al, by dislocation", "Interstitial S at the 1/2⟨110⟩ 60° dislocation in fcc elements, by host"], "definition": "The defect's energy in the perfect crystal less that at its best place found at the core, each over the same cell without it, so that a positive value means attraction. The defect is defined by the atoms added and removed, and may take any shape.", "cell": "A periodic cell of 630 atoms, 8.5 Å long along the line, has two straight dislocations of opposite sign. Each lies 24 Å from the nearest other, and the cell was strained to cancel its mean normal stresses across the line, which leaves shear stresses of up to 0.4 GPa. Like dislocations repeat every 43 Å on a glide plane, which makes a split or spread core narrower than a lone one. One dislocation takes the defect.", "method": "Plane-wave PAW DFT in our DFT code, at 0 K, with no vibrations or spin–orbit coupling. Every run has a cutoff of 330 eV (the middle of its fade, and below the program's default for many elements) and Gaussian smearing of 0.25 eV. PBEsol relaxed the structures, at its own lattice. The values in r²SCAN and RPBE are single points on those, scaled to each one's own volume. Each supercell's energy follows our DFT code's search for lower electronic states, magnetic ones included. The reference is a perfect supercell of 243 atoms with the same length along the line. Forces are under 0.02 eV/Å, with the atoms over 11 Å across the line from the defect held, on a 1×1×2 k-mesh that is shifted by a quarter step. Half-shifted meshes of 2×2×7 and 3×3×7 in the two cells, run from the same moments with no new search, change PBEsol's binding by +0.04 eV, which is added to each method's value. They also decide between places within 0.08 eV.", "search": "At the core the learned potential PET-MAD made 72 relaxations, from unlike hollows and other places and from random leaps. DFT relaxed 1 structures: the lowest of those. The perfect crystal was searched likewise, with 4 in DFT.", "known_errors": "This kind of calculation narrowly missed its check against measurements. r²SCAN gave 9 of 13 bindings within a factor of 1.5 (median error 18%), while H in Al, N in Fe, O in Ta and Ag in Al were 36 to 70% too weak. Differences between like cases had 13 of 16 signs right, but a median error of 53%, where 50% was allowed. That covers only the hosts Al, Fe, Ni, Cu, Ag, Ta and W. In a test with embedded-atom potentials, this cell bound a vacancy 15% more strongly in Al and 26% more strongly in Cu than a cell over twice as wide. In 5 DFT repeats, a line at least half as long again changed the binding by 0.015 eV (3%) on average. In 11 random cases, a search twice as wide and from another seed changed none by over 0.03 eV (3%). On nine bindings in Al, Cu, Mo and W, eight of them in smaller cells, r²SCAN in VASP differed by 0.012 eV (2%) on average, and by at most 0.035 eV (9%). On 27 in Al, Nb and Ta it differed by 0.029 eV (4%) on average, and most for Fe, whose moments differed too: by 0.12 eV (14%) in Ta, and by 0.23 eV in Nb, where our DFT code found no binding. In 58 tests of r²SCAN, PBEsol and RPBE on small cells, these settings gave forces within 0.5% of those at 600 eV with the default cores.", "binding_energy_eV": {"PBEsol": 1.84, "r²SCAN": 2.38, "RPBE": 1.82}, "agreement": "All find attraction. They span 0.56 eV, or 28% of their mean size.", "structures_in_PBEsol": {"about": "Of the main states. Atoms are given in Å from the guest, with z along the line, and at the core y normal to {111}. The crystal's nearest neighbours are 2.84 Å apart. An interstitial's clean site is the six nearest atoms of the clean cell. A Löwdin charge depends on its basis, and suits only a comparison of the two places.", "clean_core": {"atoms_unlike_the_crystal's_by_common_neighbour_analysis_in_2.84_ang_of_line": {"hcp": 4, "other": 4}}, "at_the_core": {"ang_from_the_core's_middle": 1.4, "side": "away from the extra half-plane (stretched)", "clean_site's_Voronoi_volume_percent_over_the_crystal's": 3.8, "nearest_atoms": "5 Al at 2.38–2.52 Å", "host_atoms_that_moved_over_0.3_bonds": 2, "Lowdin_charge_e": -0.09, "moment_added_to_the_cell_muB": 0.0, "atoms": ["S 0.00 0.00 0.00", "Al 1.20 0.03 -2.06", "Al -0.16 2.41 0.06", "Al 1.42 -0.09 1.97", "Al -2.47 -0.04 -0.10", "Al 0.27 -2.49 -0.32", "Al -2.06 -2.42 1.21", "Al 0.25 -2.48 2.53", "Al -2.05 -2.40 -1.65", "Al 2.60 2.26 -1.02", "Al -0.34 2.25 -2.80", "Al -2.46 -0.01 2.70", "Al -0.16 2.28 2.88", "Al 2.59 -2.43 0.97", "Al -2.43 0.02 -2.89", "Al 3.77 0.02 0.56", "Al 2.59 2.32 1.81", "Al -2.82 2.36 1.42", "Al -2.86 2.36 -1.39", "Al 2.60 -2.39 -1.83", "Al 0.28 -2.46 -3.11", "Al -0.13 -0.12 4.13"]}, "in_the_perfect_crystal": {"nearest_atoms": "4 Al at 2.22–2.23 Å", "host_atoms_that_moved_over_0.3_bonds": 0, "Lowdin_charge_e": -0.02, "moment_added_to_the_cell_muB": 0.0, "atoms": ["S 0.00 0.00 0.00", "Al 2.05 0.84 -0.01", "Al -0.13 -2.22 -0.02", "Al -1.19 0.83 1.70", "Al -1.18 0.82 -1.71", "Al 2.39 -1.70 1.41", "Al 2.39 -1.70 -1.43", "Al 1.56 0.65 2.84", "Al -0.11 -1.71 2.84", "Al 1.56 0.65 -2.85", "Al -0.11 -1.71 -2.86", "Al 0.76 2.97 1.42", "Al 0.76 2.97 -1.44", "Al -2.57 -1.73 1.42", "Al -2.56 -1.72 -1.44", "Al -1.76 2.99 -0.01", "Al -3.43 0.64 -0.01"]}}, "run_times": ["PBEsol relaxation of the host alone in the dipole's cell, with a search for lower electronic states, in our DFT code (630 atoms): 513 s on 32 vCPUs (AMD EPYC).", "a search of a defect's sites and shapes, with the learned potential PET-MAD, 2 runs (243 to 630 atoms): 453 to 641 s each on 16 vCPUs (AMD EPYC).", "PBEsol relaxation of the defect in the dipole's cell, with a search for lower electronic states, in our DFT code (631 atoms): 33 s on one H100.", "PBEsol relaxation of the host after the guest has left, in the dipole's cell, with a search for lower electronic states, in our DFT code (630 atoms): 37 s on one H100.", "PBEsol single point of the host alone in the dipole's cell, on a finer mesh, in our DFT code (630 atoms): 22 s on one H100.", "PBEsol single point of the defect in the dipole's cell, on a finer mesh, in our DFT code (631 atoms): 23 s on one H100.", "r²SCAN single point of the defect in the dipole's cell, with a search for lower electronic states, in our DFT code (631 atoms): 35 s on one H100.", "r²SCAN single point of the host alone in the dipole's cell, with a search for lower electronic states, in our DFT code (630 atoms): 591 s on 32 vCPUs (AMD EPYC).", "RPBE single point of the defect in the dipole's cell, with a search for lower electronic states, in our DFT code (631 atoms): 27 s on one H100.", "RPBE single point of the host alone in the dipole's cell, with a search for lower electronic states, in our DFT code (630 atoms): 409 s on 32 vCPUs (AMD EPYC).", "PBEsol relaxation of the host alone in the perfect supercell, with a search for lower electronic states, in our DFT code (243 atoms): 136 s on 8 vCPUs (AMD EPYC).", "PBEsol relaxation of the defect in the perfect supercell, with a search for lower electronic states, in our DFT code, 4 runs (244 atoms): 11 to 13 s each on one H100.", "PBEsol single point of the host alone in the perfect supercell, on a finer mesh, in our DFT code (243 atoms): 67 s on 32 vCPUs (AMD EPYC).", "PBEsol single point of the defect in the perfect supercell, on a finer mesh, in our DFT code (244 atoms): 12 s on one H100.", "r²SCAN single point of the defect in the perfect supercell, with a search for lower electronic states, in our DFT code (244 atoms): 11 s on one H100.", "r²SCAN single point of the host alone in the perfect supercell, with a search for lower electronic states, in our DFT code (243 atoms): 176 s on 8 vCPUs (AMD EPYC).", "RPBE single point of the defect in the perfect supercell, with a search for lower electronic states, in our DFT code (244 atoms): 9 s on one H100.", "RPBE single point of the host alone in the perfect supercell, with a search for lower electronic states, in our DFT code (243 atoms): 156 s on 8 vCPUs (AMD EPYC)."]}